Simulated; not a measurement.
{"material": "Fm-3m Rh₂P(100) on P6₃mc BeO(10-10)", "family": "metals on semiconductors and insulators", "design": {"substrate": "BeO", "film": "Rh2P", "fit": 1}, "method": "One abrupt interface between two stoichiometric slabs in vacuum, at 0 K, with the film strained to the substrate. Indices are on the axes of each space group's standard setting. Each crystal was relaxed beforehand in r²SCAN+rVV10 in VASP. The learned potential PET-MAD ranked its faces and endings, and with D3 chose the arrangement, and but for magnetic metals and some other magnets set the film's thinning and inner displacements and each slab's far face, which DFT holds as they are. r²SCAN+rVV10 in our DFT code (PAW, 480 eV, dipole correction) relaxed up to 6 Å on each side of the interface, and the same atoms of each slab alone, for up to three pairs of endings. The values are those of the pair with the highest work of separation less the cost of its two cuts, which is the potential's less what the bare slabs gain in DFT. Band edges are those of the unstrained bulk crystals in HSE06, plus any spin–orbit shift from r²SCAN in VASP, lined up by the atoms' potentials in each slab's middle, and followed to the interface along any field there.", "check_against_measurements": {"summary": "The barriers were compared with published measurements on 249 pairs, whatever face was measured and with a pair's two barriers related by its measured gap, and were 0.45 eV off for electrons and 0.53 for holes (root mean square), with the largest misses on wide gaps. Their differences between two substrates under one metal beat predicting none, though for electrons only narrowly without the gaps of over 5 eV, but those between two metals on one substrate didn't: they were 0.44 eV off against 0.38, though 70% of those measured at 0.2 eV or more had the right sign. The works were compared with those of 62 pairs, mostly from liquid drops on ceramics or glass and then raised by 28% (the median by which the solid metals' calculated surface energies exceed their liquids' measured surface tensions), and were 0.76 J/m² too high on average, most of all on nitrides, SiC and diamond, and their differences were worse than predicting none (1.04 against 0.54 J/m²). The dipole is unchecked. Where two metals' barriers were calculated to differ by 0.65 eV or more, the measured difference was typically a third of that, so a ranking of metals is the calculation's, and may not hold in real contacts. The 25 electron barriers that were calculated at 0.6 eV or less, with 1.5 eV or more for holes, were 0.5 eV too low on average. About a fifth of the library was added after this comparison: most of its magnets, ordered alloys and semimetals, every crystal of over 24 atoms, and those with Pr, Nd or a noble gas. Eleven electron barriers with those metals, seven of them Cr's, were then 0.77 eV off, or 0.43 without Cr on BN, which was 2.2 eV too low. Three more were stopped unfinished.", "properties": {"electron barrier": {"bar": "missed, with an error in a change of substrate of 0.63 eV, against a bar of 0.40 and 1.31 for predicting no change", "least_change_taken_as_resolved": "0.65 eV"}, "hole barrier": {"bar": "missed, with an error in a change of substrate of 0.80 eV, against a bar of 0.40 and 1.71 for predicting no change", "least_change_taken_as_resolved": "0.8 eV"}}, "failed": {"a barrier's change between two metals on one substrate": "an error of 0.44 eV, against a bar of 0.40 and 0.38 for predicting no change", "work of separation": "an error in a change of 1.04 J/m², against a bar of 0.45 and 0.54 for predicting no change"}}, "known_limit": "Against measurements of liquid metals on crystals with a gap, this method's works of separation did worse than predicting no change. They are those of ideal, clean faces, and can be many times the measured ones, above all on diamond, SiC and nitrides.", "warnings": ["Nothing tests how far the two crystals would react in time, or whether this interface could be grown. Other faces, endings or oxygen contents can give very different values."], "substrate": {"formula": "BeO", "space_group": "P6_3mc", "lattice_lengths_A": [2.689, 2.689, 4.366], "face": "(10-10)", "cells_in_the_ending": 1, "outer_planes_before_relaxing": "BeO, BeO at 0.8 Å, BeO at 2.3 Å", "on_the_relaxed_bare_face": "each element's outermost atom lies at a depth of 0.0 Å for O and 0.2 Å for Be", "hse06_gap_eV": 9.59, "r2scan_rvv10_gap_without_spin_orbit_coupling_eV": 8.51, "spin_orbit_coupling_included": false, "bare_ionisation_energy_eV": 8.48, "bare_electron_affinity_eV": -1.11}, "film": {"formula": "Rh2P", "space_group": "Fm-3m", "lattice_lengths_A": [5.498, 5.498, 5.498], "face": "(100)", "cells_in_the_ending": 1, "outer_planes_before_relaxing": "Rh₂, P at 1.4 Å, Rh₂ at 2.7 Å", "on_the_relaxed_bare_face": "each element's outermost atom lies at a depth of 0.0 Å for Rh and 1.2 Å for P", "note": "The lattice lengths are the unstrained crystal's, and the bare levels the strained film's.", "bare_work_function_eV": 4.93}, "fit": "5 cells of Rh₂P(100) on 6 of BeO(10-10), with [001] along [1-210], in 70.4 Å² and 243 atoms; the film is strained by −2.2% and −4.7% in the plane and +1.6% along its normal", "values": {"electron_barrier_eV": 5.12, "hole_barrier_eV": 4.47, "work_of_separation_J_per_m2": 1.55, "shortest_distance_across_A": 2.18, "interface_dipole_eV": 0.92}, "standard_errors": {}, "definitions": {"electron_barrier_eV": "The substrate's conduction edge less the Fermi level.", "hole_barrier_eV": "The Fermi level less the substrate's valence edge.", "work_of_separation_J_per_m2": "The energy to part the interface into two relaxed slabs, with the film still strained.", "shortest_distance_across_A": "The shortest distance between an atom of the substrate and one of the film.", "interface_dipole_eV": "How far joining raises the film's levels against the substrate's, from where a common vacuum level puts them."}, "search": ["the learned potential PET-MAD, with D3's dispersion, relaxed 32 placings of 2 pairs of endings, and has a work of separation of 1.97 J/m² for this one", "BeO ends, before relaxing and in one cell of its face, in BeO, BeO at 0.8 Å, BeO at 2.3 Å", "Rh₂P ends, before relaxing and in one cell of its face, in Rh₂, P at 1.4 Å, Rh₂ at 2.7 Å"], "other_endings": [], "bonding": "shortest distance across 2.18 Å (Rh–O, the film's atom first); contacts within 1.17 times their covalent radii and 0.7 Å of both atoms' shortest: Rh–O 8.5 per nm² at 2.18–2.34 Å, Rh–Be 9.9 per nm² at 2.41–2.66 Å", "structure": {"cell_A": [[-5.377, 0.0, 0.0], [-2.689, -13.099, 0.0], [0.0, 0.0, 43.2]], "symbols": "Be O Be O Be O Be O Be O Be O Be O Be O Be O Be O Be O Be O Be O Be O Be O Be O Be O Be O Be O Be O Be O Be O Be O Be O Be O Be O Be O Be O Be O Be O Be O Be O Be O Be O Be O Be O Be O Be O Be O Be O Be O Be O Be O Be O Be O Be O Be O Be O Be O Be O Be O Be O Be O Be O Be O Be O Be O Be O Be O Be O Be O Be O Be O Be O Be O Be O Be O Be O Be O Be O Be O Be O Be O Be O Be O Be O Be O Be O Be O Be O Be O Be O Be O Be O P Rh Rh P Rh Rh P Rh Rh P Rh Rh P Rh Rh P Rh Rh P Rh Rh P Rh Rh P Rh Rh P Rh Rh P Rh Rh P Rh Rh P Rh Rh P Rh Rh P Rh Rh P Rh Rh P Rh Rh P Rh Rh P Rh Rh P Rh Rh P Rh Rh P Rh Rh P Rh Rh P Rh Rh P Rh Rh", "substrate_atoms": 168, "positions_from_the_learned_potential_A": [[-2.69, -4.51, 7.26], [-2.69, -5.99, 7.03], [-4.03, -6.54, 7.67], [-4.04, -8.19, 7.73], [-4.03, -4.38, 9.36], [-4.03, -6.01, 9.33], [-2.69, -6.54, 10.08], [-2.69, -8.2, 10.09], [-2.69, -4.37, 11.64], [-2.69, -6.02, 11.64], [-4.03, -6.55, 12.42], [-4.03, -8.2, 12.42], [-4.03, -4.37, 13.97], [-4.03, -6.02, 13.97], [-2.69, -6.55, 14.74], [-2.69, -8.2, 14.74], [-2.69, -4.37, 16.3], [-2.69, -6.02, 16.3], [-4.03, -6.55, 17.07], [-4.03, -8.2, 17.07], [-4.03, -4.36, 18.61], [-4.04, -6.01, 18.64], [-5.38, -6.56, 19.37], [-5.38, -8.19, 19.38], [-2.7, -4.38, 20.97], [-2.7, -6.03, 20.99], [-4.05, -6.66, 21.67], [-4.03, -8.25, 21.66], [-2.69, -0.14, 7.26], [-2.69, -1.62, 7.03], [-4.03, -2.17, 7.67], [-4.04, -3.83, 7.73], [-4.03, -0.02, 9.36], [-4.03, -1.64, 9.33], [-2.69, -2.17, 10.08], [-2.69, -3.83, 10.09], [-2.69, -0.0, 11.64], [-2.69, -1.65, 11.64], [-4.03, -2.18, 12.42], [-4.03, -3.83, 12.42], [-4.03, -0.0, 13.97], [-4.03, -1.65, 13.97], [-2.69, -2.18, 14.74], [-2.69, -3.83, 14.74], [-2.69, -0.0, 16.3], [-2.69, -1.65, 16.3], [-4.03, -2.18, 17.07], [-4.03, -3.83, 17.07], [-4.03, -0.0, 18.61], [-4.03, -1.65, 18.64], [-5.38, -2.19, 19.38], [-5.38, -3.83, 19.4], [-5.37, -13.06, 20.97], [-2.69, -1.61, 20.98], [-4.04, -2.21, 21.65], [-4.04, -3.79, 21.66], [-5.38, -4.51, 7.26], [-5.38, -5.99, 7.03], [-1.35, -6.54, 7.67], [-6.72, -8.19, 7.73], [-1.34, -4.38, 9.36], [-1.35, -6.01, 9.33], [-5.38, -6.54, 10.08], [-5.38, -8.2, 10.09], [-5.38, -4.37, 11.64], [-5.38, -6.02, 11.64], [-6.72, -6.55, 12.42], [-6.72, -8.2, 12.42], [-1.34, -4.37, 13.97], [-1.34, -6.02, 13.97], [-5.38, -6.55, 14.74], [-5.38, -8.2, 14.74], [-5.38, -4.37, 16.3], [-5.38, -6.02, 16.3], [-6.72, -6.55, 17.07], [-6.72, -8.2, 17.07], [-1.35, -4.36, 18.61], [-1.35, -6.01, 18.64], [-2.69, -6.56, 19.37], [-2.69, -8.19, 19.38], [-5.38, -4.38, 20.97], [-5.38, -6.03, 20.98], [-6.74, -6.63, 21.63], [-6.72, -8.23, 21.68], [-5.38, -0.14, 7.26], [-5.38, -1.62, 7.03], [-1.35, -2.17, 7.67], [-1.35, -3.83, 7.73], [-1.34, -0.02, 9.36], [-1.35, -1.64, 9.33], [-5.38, -2.17, 10.08], [-5.38, -3.83, 10.09], [-5.38, -0.0, 11.64], [-5.38, -1.65, 11.64], [-1.34, -2.18, 12.42], [-1.34, -3.83, 12.42], [-1.34, -0.0, 13.97], [-1.34, -1.65, 13.97], [-5.38, -2.18, 14.74], [-5.38, -3.83, 14.74], [-5.38, -0.0, 16.3], [-5.38, -1.65, 16.3], [-1.34, -2.18, 17.07], [-1.34, -3.83, 17.07], [-1.34, -0.0, 18.61], [-1.35, -1.65, 18.64], [-2.69, -2.2, 19.37], [-2.69, -3.83, 19.4], [-2.69, -13.07, 20.98], [-5.38, -1.62, 20.99], [-1.36, -2.23, 21.63], [-1.35, -3.82, 21.67], [-2.69, -8.87, 7.26], [-2.69, -10.36, 7.03], [-4.03, -10.9, 7.67], [-4.04, -12.56, 7.73], [-4.03, -8.75, 9.36], [-4.03, -10.38, 9.33], [-2.69, -10.91, 10.08], [-2.69, -12.56, 10.09], [-2.69, -8.73, 11.64], [-2.69, -10.38, 11.64], [-4.03, -10.92, 12.42], [-4.03, -12.57, 12.42], [-4.03, -8.73, 13.97], [-4.03, -10.38, 13.97], [-2.69, -10.92, 14.74], [-2.69, -12.57, 14.74], [-2.69, -8.73, 16.3], [-2.69, -10.38, 16.3], [-4.03, -10.92, 17.07], [-4.03, -12.57, 17.07], [-4.03, -8.73, 18.6], [-4.03, -10.38, 18.62], [-5.38, -10.93, 19.34], [-5.38, -12.56, 19.39], [-2.69, -8.74, 20.93], [-2.69, -10.36, 20.9], [-4.02, -10.91, 21.55], [-4.03, -12.47, 21.65], [-5.38, -8.87, 7.26], [-5.38, -10.36, 7.03], [-6.72, -10.9, 7.67], [-6.72, -12.56, 7.73], [-6.72, -8.75, 9.36], [-6.72, -10.38, 9.33], [-5.38, -10.91, 10.08], [-5.38, -12.56, 10.09], [-5.38, -8.73, 11.64], [-5.38, -10.38, 11.64], [-6.72, -10.92, 12.42], [-6.72, -12.57, 12.42], [-6.72, -8.73, 13.97], [-6.72, -10.38, 13.97], [-5.38, -10.92, 14.74], [-5.38, -12.57, 14.74], [-5.38, -8.73, 16.3], [-5.38, -10.38, 16.3], [-6.72, -10.92, 17.07], [-6.72, -12.57, 17.07], [-6.72, -8.73, 18.6], [-6.72, -10.38, 18.62], [-2.69, -10.93, 19.34], [-2.69, -12.56, 19.39], [-5.38, -8.74, 20.93], [-5.38, -10.36, 20.92], [-6.73, -10.92, 21.54], [-6.71, -12.48, 21.66], [-5.16, -0.07, 36.17], [-6.51, -11.86, 34.86], [-3.82, -11.86, 34.86], [-2.48, -0.07, 33.47], [-3.82, -1.38, 32.06], [-6.51, -11.86, 32.06], [-5.17, -0.07, 30.68], [-6.51, -11.86, 29.28], [-3.82, -1.38, 29.28], [-2.49, -0.06, 27.9], [-3.8, -1.37, 26.49], [-1.11, -1.39, 26.55], [-5.18, -0.01, 25.19], [-6.63, -11.93, 23.77], [-3.03, -1.21, 23.76], [-2.48, -2.69, 36.17], [-1.13, -1.38, 34.86], [-3.82, -1.38, 34.86], [-5.16, -2.69, 33.47], [-1.13, -4.0, 32.06], [-1.13, -1.38, 32.06], [-2.48, -2.69, 30.68], [-1.13, -1.38, 29.28], [-1.13, -4.0, 29.28], [-5.14, -2.68, 27.91], [-1.09, -4.03, 26.54], [-3.77, -3.98, 26.53], [-2.36, -2.74, 25.16], [-0.37, -1.71, 23.91], [-1.28, -4.21, 23.8], [-2.48, -7.93, 36.17], [-6.51, -6.62, 34.86], [-3.82, -6.62, 34.86], [-5.16, -7.93, 33.47], [-6.51, -9.24, 32.06], [-6.51, -6.62, 32.06], [-2.48, -7.93, 30.68], [-6.51, -6.62, 29.28], [-6.51, -9.24, 29.28], [-5.17, -7.94, 27.89], [-6.52, -9.26, 26.49], [-3.85, -9.25, 26.47], [-2.47, -7.96, 25.15], [-5.78, -6.84, 23.84], [-6.66, -9.22, 23.72], [-5.16, -5.31, 36.17], [-3.82, -4.0, 34.86], [-1.13, -4.0, 34.86], [-2.48, -5.31, 33.47], [-3.82, -6.62, 32.06], [-3.82, -4.0, 32.06], [-5.17, -5.31, 30.68], [-3.82, -4.0, 29.28], [-3.82, -6.62, 29.28], [-2.46, -5.32, 27.91], [-3.81, -6.62, 26.54], [-6.5, -6.63, 26.51], [-5.07, -5.25, 25.15], [-3.97, -3.76, 23.8], [-3.1, -6.25, 23.89], [-5.16, -10.55, 36.17], [-3.82, -9.24, 34.86], [-6.51, -9.24, 34.86], [-2.48, -10.55, 33.47], [-3.82, -11.86, 32.06], [-3.82, -9.24, 32.06], [-5.17, -10.55, 30.68], [-3.82, -9.24, 29.28], [-3.82, -11.86, 29.28], [-2.49, -10.55, 27.89], [-3.86, -11.84, 26.49], [-6.52, -11.84, 26.5], [-5.19, -10.54, 24.98], [-3.99, -8.98, 23.74], [-3.98, -12.08, 23.76]], "relaxed_positions_A": [[-2.69, -4.51, 7.26], [-2.69, -5.99, 7.03], [-4.03, -6.54, 7.67], [-4.04, -8.19, 7.73], [-4.03, -4.38, 9.36], [-4.03, -6.01, 9.33], [-2.69, -6.54, 10.08], [-2.69, -8.2, 10.09], [-2.69, -4.37, 11.64], [-2.69, -6.02, 11.64], [-4.03, -6.55, 12.42], [-4.03, -8.2, 12.42], [-4.03, -4.37, 13.97], [-4.03, -6.02, 13.97], [-2.69, -6.55, 14.74], [-2.69, -8.2, 14.74], [-2.69, -4.37, 16.3], [-2.69, -6.02, 16.3], [-4.03, -6.55, 17.07], [-4.03, -8.2, 17.07], [-4.03, -4.36, 18.63], [-4.03, -6.01, 18.63], [-5.38, -6.56, 19.39], [-5.38, -8.2, 19.38], [-2.7, -4.37, 21.0], [-2.7, -6.03, 20.99], [-4.05, -6.66, 21.7], [-4.03, -8.24, 21.66], [-2.69, -0.14, 7.26], [-2.69, -1.62, 7.03], [-4.03, -2.17, 7.67], [-4.04, -3.83, 7.73], [-4.03, -0.02, 9.36], [-4.03, -1.64, 9.33], [-2.69, -2.17, 10.08], [-2.69, -3.83, 10.09], [-2.69, -0.0, 11.64], [-2.69, -1.65, 11.64], [-4.03, -2.18, 12.42], [-4.03, -3.83, 12.42], [-4.03, -0.0, 13.97], [-4.03, -1.65, 13.97], [-2.69, -2.18, 14.74], [-2.69, -3.83, 14.74], [-2.69, -0.0, 16.3], [-2.69, -1.65, 16.3], [-4.03, -2.18, 17.07], [-4.03, -3.83, 17.07], [-4.03, 0.0, 18.63], [-4.03, -1.65, 18.64], [-5.38, -2.19, 19.4], [-5.38, -3.83, 19.4], [-5.37, -13.06, 20.99], [-2.69, -1.62, 20.99], [-4.04, -2.22, 21.68], [-4.03, -3.79, 21.66], [-5.38, -4.51, 7.26], [-5.38, -5.99, 7.03], [-1.35, -6.54, 7.67], [-6.72, -8.19, 7.73], [-1.34, -4.38, 9.36], [-1.35, -6.01, 9.33], [-5.38, -6.54, 10.08], [-5.38, -8.2, 10.09], [-5.38, -4.37, 11.64], [-5.38, -6.02, 11.64], [-6.72, -6.55, 12.42], [-6.72, -8.2, 12.42], [-1.34, -4.37, 13.97], [-1.34, -6.02, 13.97], [-5.38, -6.55, 14.74], [-5.38, -8.2, 14.74], [-5.38, -4.37, 16.3], [-5.38, -6.02, 16.3], [-6.72, -6.55, 17.07], [-6.72, -8.2, 17.07], [-1.35, -4.36, 18.63], [-1.35, -6.01, 18.63], [-2.69, -6.56, 19.39], [-2.69, -8.19, 19.38], [-5.38, -4.37, 20.99], [-5.38, -6.03, 20.98], [-6.73, -6.62, 21.66], [-6.71, -8.22, 21.67], [-5.38, -0.14, 7.26], [-5.38, -1.62, 7.03], [-1.35, -2.17, 7.67], [-1.35, -3.83, 7.73], [-1.34, -0.02, 9.36], [-1.35, -1.64, 9.33], [-5.38, -2.17, 10.08], [-5.38, -3.83, 10.09], [-5.38, -0.0, 11.64], [-5.38, -1.65, 11.64], [-1.34, -2.18, 12.42], [-1.34, -3.83, 12.42], [-1.34, -0.0, 13.97], [-1.34, -1.65, 13.97], [-5.38, -2.18, 14.74], [-5.38, -3.83, 14.74], [-5.38, -0.0, 16.3], [-5.38, -1.65, 16.3], [-1.34, -2.18, 17.07], [-1.34, -3.83, 17.07], [-1.34, -0.0, 18.63], [-1.34, -1.65, 18.64], [-2.69, -2.19, 19.4], [-2.69, -3.83, 19.4], [-2.68, -13.07, 21.01], [-5.38, -1.62, 20.99], [-1.35, -2.23, 21.66], [-1.35, -3.82, 21.67], [-2.69, -8.87, 7.26], [-2.69, -10.36, 7.03], [-4.03, -10.9, 7.67], [-4.04, -12.56, 7.73], [-4.03, -8.75, 9.36], [-4.03, -10.38, 9.33], [-2.69, -10.91, 10.08], [-2.69, -12.56, 10.09], [-2.69, -8.73, 11.64], [-2.69, -10.38, 11.64], [-4.03, -10.92, 12.42], [-4.03, -12.57, 12.42], [-4.03, -8.73, 13.97], [-4.03, -10.38, 13.97], [-2.69, -10.92, 14.74], [-2.69, -12.57, 14.74], [-2.69, -8.73, 16.3], [-2.69, -10.38, 16.3], [-4.03, -10.92, 17.07], [-4.03, -12.57, 17.07], [-4.03, -8.73, 18.62], [-4.03, -10.38, 18.62], [-5.38, -10.92, 19.37], [-5.38, -12.56, 19.39], [-2.68, -8.73, 20.96], [-2.69, -10.36, 20.92], [-4.02, -10.92, 21.59], [-4.03, -12.48, 21.66], [-5.38, -8.87, 7.26], [-5.38, -10.36, 7.03], [-6.72, -10.9, 7.67], [-6.72, -12.56, 7.73], [-6.72, -8.75, 9.36], [-6.72, -10.38, 9.33], [-5.38, -10.91, 10.08], [-5.38, -12.56, 10.09], [-5.38, -8.73, 11.64], [-5.38, -10.38, 11.64], [-6.72, -10.92, 12.42], [-6.72, -12.57, 12.42], [-6.72, -8.73, 13.97], [-6.72, -10.38, 13.97], [-5.38, -10.92, 14.74], [-5.38, -12.57, 14.74], [-5.38, -8.73, 16.3], [-5.38, -10.38, 16.3], [-6.72, -10.92, 17.07], [-6.72, -12.57, 17.07], [-6.72, -8.73, 18.62], [-6.72, -10.38, 18.62], [-2.69, -10.93, 19.36], [-2.69, -12.57, 19.4], [-5.38, -8.73, 20.95], [-5.38, -10.36, 20.93], [-6.73, -10.92, 21.58], [-6.71, -12.48, 21.67], [-5.17, -0.06, 36.24], [-6.51, -11.85, 34.94], [-3.82, -11.85, 34.94], [-2.48, -0.06, 33.54], [-3.82, -1.37, 32.13], [-6.51, -11.85, 32.13], [-5.17, -0.06, 30.75], [-6.51, -11.85, 29.36], [-3.82, -1.37, 29.36], [-2.49, -0.05, 27.96], [-3.81, -1.36, 26.53], [-1.13, -1.37, 26.61], [-5.17, -0.03, 25.24], [-6.62, -11.9, 23.83], [-3.11, -1.2, 23.82], [-2.48, -2.68, 36.24], [-1.13, -1.37, 34.94], [-3.82, -1.37, 34.94], [-5.17, -2.68, 33.54], [-1.14, -3.99, 32.13], [-1.14, -1.37, 32.13], [-2.48, -2.68, 30.75], [-1.14, -1.37, 29.36], [-1.14, -3.99, 29.36], [-5.15, -2.67, 27.98], [-1.08, -4.02, 26.6], [-3.77, -3.96, 26.59], [-2.35, -2.73, 25.21], [-0.47, -1.72, 23.93], [-1.24, -4.23, 23.84], [-2.48, -7.92, 36.24], [-6.51, -6.61, 34.94], [-3.82, -6.61, 34.94], [-5.17, -7.92, 33.54], [-6.51, -9.23, 32.13], [-6.51, -6.61, 32.13], [-2.48, -7.92, 30.75], [-6.51, -6.61, 29.36], [-6.51, -9.23, 29.36], [-5.18, -7.93, 27.96], [-6.52, -9.25, 26.54], [-3.85, -9.23, 26.53], [-2.47, -7.96, 25.2], [-5.8, -6.82, 23.87], [-6.63, -9.22, 23.79], [-5.17, -5.3, 36.24], [-3.82, -3.99, 34.94], [-1.14, -3.99, 34.94], [-2.48, -5.3, 33.54], [-3.82, -6.61, 32.13], [-3.82, -3.99, 32.13], [-5.17, -5.3, 30.75], [-3.82, -3.99, 29.36], [-3.82, -6.61, 29.36], [-2.47, -5.31, 27.98], [-3.83, -6.61, 26.59], [-6.52, -6.62, 26.55], [-5.06, -5.24, 25.22], [-3.93, -3.76, 23.85], [-3.15, -6.24, 23.91], [-5.17, -10.54, 36.24], [-3.82, -9.23, 34.94], [-6.51, -9.23, 34.94], [-2.48, -10.54, 33.54], [-3.82, -11.85, 32.13], [-3.82, -9.23, 32.13], [-5.17, -10.54, 30.75], [-3.82, -9.23, 29.36], [-3.82, -11.85, 29.36], [-2.5, -10.54, 27.96], [-3.86, -11.84, 26.54], [-6.52, -11.83, 26.56], [-5.16, -10.53, 25.03], [-3.99, -8.94, 23.77], [-3.99, -12.13, 23.81]], "largest_force_eV_per_A": 0.054}, "run_times": ["structure search with the learned potential PET-MAD and D3 (243 atoms): 506 s on 16 vCPUs (AMD EPYC).", "r²SCAN+rVV10 potentials and edges of a bulk crystal in our DFT code (4 atoms): 3 s on 16 vCPUs (AMD EPYC).", "HSE06 band edges of a bulk crystal in our DFT code (4 atoms): 4 s on 16 vCPUs (AMD EPYC).", "r²SCAN+rVV10 relaxation of a slab in our DFT code, 3 runs (75 to 243 atoms): 155 to 1,149 s each on 16 vCPUs (Intel Xeon).", "r²SCAN+rVV10 single point of a slab in our DFT code (243 atoms): 263 s on 60 vCPUs (AMD EPYC).", "r²SCAN+rVV10 single point of a slab in our DFT code, 2 runs (75 to 168 atoms): 140 to 155 s each on 16 vCPUs (Intel Xeon)."]}